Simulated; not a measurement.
{"property": "how strain changes a hop's barrier", "host": "fluorite-type NiSi2", "formula": "NiSi2", "defect": "an interstitial B", "symbol": "B_i", "method": "Plane-wave PAW DFT, in a supercell of 96 sites with 4×4×4 k-points, Methfessel–Paxton smearing of 0.2 eV and the defect's own symmetry, at 0 K and without vibrations, dispersion or spin–orbit coupling. The starts are the lowest form and the highest saddle of the lowest path for long-range travel that a search with elastic bands had found in r²SCAN, without strain and with an older build. PBEsol relaxed the atoms to 0.005 eV/Å without strain, and to 0.01 at each strain of the series. The saddle, to twice those forces, came from a minimum-mode search on 2×2×2 k-points that tested its curvature and order once but not its ends, and was mostly followed by relaxations across that mode and our own Newton steps along it. r²SCAN and RPBE each moved the atoms again, without strain. Each method has its own lattice and elastic constants, and its cutoff's middle is 390 eV in PBEsol, 570 eV in r²SCAN and 390 eV in RPBE. Each relaxed cell was searched for lower electronic states of that symmetry. A strained one starts from the unstrained structure and magnetic order, so another form may come lower under strain. Dipoles come from the stress less the perfect supercell's, averaged over the defect's own symmetry.", "no_result": "In this supercell PBEsol's search didn't end on that hop's saddle, above its lowest form.", "run_times": ["PBEsol relaxation and search for lower states of the perfect supercell, in the DFT code (96 atoms): 49 s on 16 vCPUs (AMD EPYC).", "PBEsol relaxation and search for lower states, in the DFT code (97 atoms): 118 s on 16 vCPUs (AMD EPYC).", "PBEsol relaxations and searches for lower states under strain of the perfect supercell, in the DFT code, 5 runs (96 atoms): 61 to 179 s each on 16 vCPUs (AMD EPYC).", "PBEsol relaxations and searches for lower states under strain, in the DFT code, 3 runs (97 atoms): 172 to 663 s each on 16 vCPUs (AMD EPYC).", "PBEsol saddle search, in the DFT code (97 atoms): 161 s on 16 vCPUs (AMD EPYC).", "PBEsol saddle search and search for lower states, in the DFT code (97 atoms): 310 s on 16 vCPUs (AMD EPYC).", "PBEsol saddle searches and searches for lower states under strain, in the DFT code, 3 runs (97 atoms): 367 to 785 s each on 16 vCPUs (AMD EPYC, Intel Xeon).", "r²SCAN relaxation and search for lower states of the perfect supercell, in the DFT code (96 atoms): 98 s on 16 vCPUs (AMD EPYC).", "r²SCAN relaxation and search for lower states, in the DFT code (97 atoms): 192 s on 16 vCPUs (AMD EPYC).", "r²SCAN saddle search and search for lower states, in the DFT code (97 atoms): 292 s on 16 vCPUs (AMD EPYC).", "RPBE relaxation and search for lower states of the perfect supercell, in the DFT code (96 atoms): 31 s on 16 vCPUs (AMD EPYC).", "RPBE relaxation and search for lower states, in the DFT code (97 atoms): 118 s on 16 vCPUs (AMD EPYC).", "RPBE saddle search and search for lower states, in the DFT code (97 atoms): 136 s on 16 vCPUs (AMD EPYC)."]}